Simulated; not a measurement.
{"property": "nucleation of a metal on a surface: a small cluster, flat against heaped", "metal": "Cu", "atoms": 2, "substrate": "bare Si(100), with buckled dimers (p(2×2))", "series": ["Cu clusters on bare Si(100), with buckled dimers (p(2×2)), by the number of atoms", "Clusters of 2 atoms on bare Si(100), with buckled dimers (p(2×2)), by the metal", "Clusters of 2 Cu atoms, by the substrate"], "slab": "The slab was cut from the bulk crystal, with 7 atomic layers and an H-capped back. The lowest 2 layers and their H are held. Its cell has 72 atoms. The p(2×2) buckling stands in for the real face's closely related c(4×2).", "method": "Plane-wave PAW DFT, with a dipole correction, a 2×2 k-mesh shifted off Γ and 0.03 eV of Gaussian smearing, from which the energies are extrapolated to none. r²SCAN+rVV10 (cutoff 510 eV) chose the structures. PBEsol (510 eV) and rev-vdW-DF2 (510 eV) relaxed those again wherever they give a value, with no wider search. All are on r²SCAN+rVV10's lattice. HSE06+D3(BJ) (510 eV) gives single points on r²SCAN+rVV10's structures. In the DFT code each final energy had a search for lower electronic states with collinear spins, which doesn't try every magnetic order. There is no spin–orbit, zero-point or thermal term, and no vibrations were calculated. The free atom is in each method's lowest state, which needn't be the real atom's.", "search": "The learned potentials PET-MAD-S v1.6.0 and PET-OMat-S v1.0.0 (with D3) and a third one relaxed 406 random, grown and altered starts, some of them as deep as the lone adatom, and any that split or came within 4.3 Å of its periodic image was dropped. r²SCAN+rVV10 at 450 eV on a 1×1 k-mesh shifted off Γ began to relax 27 of their low structures, and went on with 9, of which 3 had the full settings. A potential also chose some of the relaxations' steps, but every structure here ends on DFT's own forces (at most 0.06 eV/Å, or 0.08 in the other relaxed methods). HSE06+D3(BJ)'s values for the lone adatom are from another structure, which another search had chosen, and which is 0.10 eV lower in that method. The lone adatom was relaxed from a structure that another search had found.", "definitions": "A cluster is heaped if an atom sits on top of others, or stands over 1.2 Å above one and clearly further from the slab, so an upright one counts. Any other is called flat, and can be tilted, puckered or even three-dimensional. Either may be a saddle. One under which a bond of the slab has parted counts apart, as reacted. Reactions, alloying and defects weren't searched for. But for their difference, the energies are of the lower of flat and heaped, and a positive binding is a gain.", "known_errors": "This method missed our own marks against measurements. In r²SCAN+rVV10, dimers' binding on metals had a median error of 47% (0.09 eV; always guessing the measured median gives 34%), too strong in 6 of 14, with the right sign in 10 of 11 changes over 0.1 eV. Lone atoms' binding, nearly all on metals, had a median error of 26% (0.53 eV; always guessing the measured median gives 15%), too strong in 21 of 26, with the right sign in 48 of 62 changes over 0.1 eV. Whether the flat cluster of six is the lower gave the observed wetting in 50 of 59 pairs, and wrongly said 'wets' in 9 and 'does not wet' in 0, while guessing that metals alone are wetted gets 50. No nitride, silica or passivated face was among these. A search of twice the effort from another seed, on 25 random pairs of this sort, ended over 0.1 eV lower for 8 of 129 structures and as much higher for 1 (by at most 1.2 eV, or 11% of that one's binding against free atoms). It found 6 forms that the first hadn't, and missed 3. With a denser mesh (and a metal one layer thicker) or a wider sheet, the binding per atom of 12 clusters of four against free atoms moved by at most 0.09 eV (2%). Heaped less flat moved by at most 0.11 eV (10% of its mean size), but for one case whose new search missed the lowest heap, by 2.0 eV.", "doubts": ["Some of these results are doubtful; see the notes after them."], "note": "Its heaped form reaches 2.4 Å deeper than the flat one, into the surface or a hollow of it, and so isn't a mound on top.", "energies_eV": {"heaped less flat, for the whole cluster (positive if flat is lower)": {"r²SCAN+rVV10": 0.3, "PBEsol": -0.07, "rev-vdW-DF2": 0.38, "HSE06+D3(BJ)": 0.3}, "binding per atom, against lone adatoms": {"r²SCAN+rVV10": -0.02, "PBEsol": -0.38, "rev-vdW-DF2": 0.05, "HSE06+D3(BJ)": 0.18}, "binding of the last atom, against a lone adatom": {"r²SCAN+rVV10": -0.05, "PBEsol": -0.75, "rev-vdW-DF2": 0.1, "HSE06+D3(BJ)": 0.36}, "energy per atom over the bulk metal": {"r²SCAN+rVV10": 0.6, "PBEsol": 0.68, "rev-vdW-DF2": 0.6}, "binding per atom, against free atoms": {"r²SCAN+rVV10": 3.53, "PBEsol": 3.4, "rev-vdW-DF2": 3.0, "HSE06+D3(BJ)": 3.04}}, "agreement_on_the_sign": {"heaped less flat, for the whole cluster (positive if flat is lower)": "the methods disagree", "binding per atom, against lone adatoms": "the methods disagree"}, "structures_in_r²SCAN+rVV10": {"surface_cell_ang": [[10.87, 0.0], [0.0, 10.87]], "flat": {"shape": "a line", "raised_atoms": 0, "distances_between_neighbours_ang": [2.45], "each_atom's_nearest_in_the_slab_ang": ["Si 2.28, Si 2.29, Si 2.45", "Si 2.38, Si 2.47"], "heights_over_the_clean_slab's_highest_atom_but_H_ang": [0.75, 0.59], "largest_move_of_a_slab_atom_but_H_ang": 0.79, "bader_charge_e": 0.06, "atoms'_Hirshfeld_moments_muB": [0.0, 0.0], "moment_of_the_cell_muB": 0.0, "highest_filled_and_lowest_empty_level_on_the_mesh_from_the_vacuum_eV": [-4.97, -4.44], "binding_within_the_cluster_lifted_off_and_frozen_eV": 2.02, "binding_of_that_frozen_cluster_to_the_slab_eV": 5.04, "distance_to_its_periodic_image_ang": 8.4, "atoms_from_its_middle_ang": ["Cu 1.22 0.06 0.08", "Cu -1.22 -0.06 -0.08"], "nearest_slab_atoms_ang": ["Si 3.19 0.74 -0.83", "Si 0.32 -1.77 -0.97", "Si -2.92 1.47 -0.76", "Si 1.54 -0.24 -2.33", "Si -1.39 2.54 -2.20"]}, "heaped": {"shape": "a line", "raised_atoms": 1, "distances_between_neighbours_ang": [2.55], "each_atom's_nearest_in_the_slab_ang": ["Si 2.36, Si 2.39", "Si 2.35, Si 2.37, Si 2.37, Si 2.42, Si 2.42, Si 2.44"], "heights_over_the_clean_slab's_highest_atom_but_H_ang": [0.6, -1.83], "largest_move_of_a_slab_atom_but_H_ang": 0.94, "bader_charge_e": 0.07, "atoms'_Hirshfeld_moments_muB": [0.0, 0.0], "moment_of_the_cell_muB": 0.0, "highest_filled_and_lowest_empty_level_on_the_mesh_from_the_vacuum_eV": [-5.03, -4.58], "binding_within_the_cluster_lifted_off_and_frozen_eV": 1.86, "binding_of_that_frozen_cluster_to_the_slab_eV": 4.9, "distance_to_its_periodic_image_ang": 10.6, "atoms_from_its_middle_ang": ["Cu -0.27 0.27 1.22", "Cu 0.27 -0.27 -1.22"], "nearest_slab_atoms_ang": ["Si 1.35 -1.35 0.57", "Si -1.87 1.87 0.49", "Si -1.71 -1.18 -2.15", "Si 1.18 1.71 -2.15", "Si -0.23 -2.62 -0.86", "Si 2.62 0.23 -0.86", "Si -0.25 0.25 -3.54", "Si -3.02 0.36 -0.92", "Si -0.36 3.02 -0.92"]}}, "states_in_HSE06+D3(BJ)": {"flat": {"moment_of_the_cell_muB": 0.0, "highest_filled_and_lowest_empty_level_on_the_mesh_from_the_vacuum_eV": [-5.07, -4.24]}, "heaped": {"moment_of_the_cell_muB": 0.0, "highest_filled_and_lowest_empty_level_on_the_mesh_from_the_vacuum_eV": [-5.16, -4.42]}, "clean slab": {"band_edges_from_the_vacuum_on_a_2x2_mesh_through_Gamma_eV": [-5.52, -4.79]}, "D3's_part_of_heaped_less_flat_which_can_jump_with_coordination_eV": -0.25}, "lone_adatom": {"binding_against_the_free_atom_eV": {"r²SCAN+rVV10": 3.56, "PBEsol": 3.77, "rev-vdW-DF2": 2.95, "HSE06+D3(BJ)": 2.86}, "in_r²SCAN+rVV10": {"each_atom's_nearest_in_the_slab_ang": ["Si 2.32, Si 2.32, Si 2.32, Si 2.36, Si 2.36, Si 2.37"], "heights_over_the_clean_slab's_highest_atom_but_H_ang": [-2.16], "largest_move_of_a_slab_atom_but_H_ang": 0.94, "bader_charge_e": -0.3, "atoms'_Hirshfeld_moments_muB": [0.0], "moment_of_the_cell_muB": 0.0, "work_function_eV": 4.86}}, "free_atom's_unpaired_electrons": {"r²SCAN+rVV10": 1.0, "PBEsol": 1.0, "rev-vdW-DF2": 1.0, "HSE06+D3(BJ)": 1.0}, "bulk_metal_cohesive_energy_eV": {"r²SCAN+rVV10": 4.14, "PBEsol": 4.08, "rev-vdW-DF2": 3.6}, "clean_slab_in_r²SCAN+rVV10": {"band_edges_from_the_vacuum_on_a_2x2_mesh_through_Gamma_eV": [-5.36, -4.98]}, "notes_on_the_results": {"doubts": ["Under the lone adatom, a slab atom over 4.5 Å away moved by 0.8 Å, so its energy may include a change of the surface itself.", "The lone adatom lies 2.2 Å below the slab's highest atom but H, and so in the surface or a hollow of it.", "Under the flat cluster, a slab atom over 4.5 Å away moved by 0.5 Å, so its energy may include a change of the surface itself.", "Under the heaped cluster, a slab atom over 4.5 Å away moved by 0.5 Å, so its energy may include a change of the surface itself.", "An atom of the heaped cluster lies 1.8 Å below the slab's highest atom but H, and so in the surface or a hollow of it.", "In r²SCAN+rVV10 the lone adatom has sunk into the surface, while 2 of the 2 atoms of the cluster that the energies use lie over 1.5 Å higher. So its bindings against lone adatoms include the cost of bringing those up, and don't say how atoms bind when they meet on top of the surface.", "The lone adatom is only metastable. A separate search found one that stretches or opens a bond of the surface, and is more strongly bound by 0.15 eV in PBEsol (4% of its binding) and 0.18 eV in r²SCAN+rVV10 (5% of its binding).", "The program questioned the state or energy of the lone adatom in HSE06+D3(BJ) (dispersion_reference_change), the flat cluster in HSE06+D3(BJ) (dispersion_reference_change), the heaped cluster in HSE06+D3(BJ) (dispersion_reference_change) and the clean slab in HSE06+D3(BJ) (dispersion_reference_change)."]}, "run_times": ["relaxations with a learned potential, and not DFT, 6 runs (73 to 74 atoms): 1 to 10 s each on one shared H100.", "search for a cluster's structures on the learned potential PET-MAD-S v1.6.0, 2 runs (73 to 74 atoms): 190 to 381 s each on 8 vCPUs (AMD EPYC).", "search for a cluster's structures on the learned potential PET-OMat-S v1.0.0, 2 runs (73 to 74 atoms): 83 to 190 s each on 8 vCPUs (AMD EPYC).", "r²SCAN+rVV10 points of a first look at a cluster, in the DFT code, 12 runs (73 to 74 atoms): 59 to 219 s each on 8 vCPUs (AMD EPYC, Intel Xeon).", "r²SCAN+rVV10 points of a first look at a cluster (first steps chosen on PET-MAD-S v1.6.0, corrected to them), in the DFT code, 5 runs (73 to 74 atoms): 77 to 193 s each on 8 vCPUs (AMD EPYC, Intel Xeon).", "r²SCAN+rVV10 points of a first look at a cluster (first steps chosen on PET-OMat-S v1.0.0, corrected to them), in the DFT code, 5 runs (74 atoms): 73 to 143 s each on 8 vCPUs (AMD EPYC, Intel Xeon).", "r²SCAN+rVV10 points that relax a cluster (first steps chosen on PET-OMat-S v1.0.0, corrected to them), in the DFT code, 3 runs (74 atoms): 84 to 305 s each on 8 vCPUs (AMD EPYC, Intel Xeon).", "r²SCAN+rVV10 points that relax a cluster, in the DFT code, 4 runs (73 to 74 atoms): 19 to 92 s each on 8 vCPUs (AMD EPYC, Intel Xeon).", "r²SCAN+rVV10 points that relax a cluster (first steps chosen on PET-MAD-S v1.6.0, corrected to them), in the DFT code, 4 runs (73 to 74 atoms): 120 to 254 s each on 8 vCPUs (AMD EPYC, Intel Xeon).", "r²SCAN+rVV10 points that relax a cluster, with the search for lower states (first steps chosen on PET-OMat-S v1.0.0, corrected to them), in the DFT code, 2 runs (74 atoms): 383 to 450 s each on 16 vCPUs (Intel Xeon).", "r²SCAN+rVV10 points that relax a cluster, with the search for lower states (first steps chosen on PET-MAD-S v1.6.0, corrected to them), in the DFT code, 2 runs (73 to 74 atoms): 236 to 247 s each on 16 vCPUs (Intel Xeon).", "search for a cluster's structures at the lone adatom's depth, on the learned potential PET-MAD-S v1.6.0, 2 runs (74 atoms): 70 to 98 s each on 16 vCPUs (AMD EPYC, Intel Xeon).", "search for a cluster's structures at the lone adatom's depth, on the learned potential PET-OMat-S v1.0.0, 2 runs (74 atoms): 77 to 78 s each on 16 vCPUs (AMD EPYC).", "r²SCAN+rVV10 points of a first look at a cluster (first steps chosen on PET-MAD-S v1.6.0, corrected to them), in the DFT code, 5 runs (74 atoms): 17 to 28 s each on one H100.", "r²SCAN+rVV10 points of a first look at a cluster (first steps chosen on PET-OMat-S v1.0.0, corrected to them), in the DFT code, 4 runs (74 atoms): 15 to 27 s each on one H100.", "r²SCAN+rVV10 points that relax a cluster (first steps chosen on PET-MAD-S v1.6.0, corrected to them), in the DFT code (74 atoms): 17 s on one H100.", "PBEsol points that relax a cluster, with the search for lower states (first steps chosen on PET-OMat-S v1.0.0, corrected to them), in the DFT code, 2 runs (74 atoms): 107 to 398 s each on 16 vCPUs (AMD EPYC, Intel Xeon).", "rev-vdW-DF2 points that relax a cluster, with the search for lower states (first steps chosen on PET-OMat-S v1.0.0, corrected to them), in the DFT code, 2 runs (74 atoms): 105 to 294 s each on 16 vCPUs (AMD EPYC, Intel Xeon).", "HSE06+D3(BJ) single point of a cluster on its slab, with the search for lower states, in the DFT code, 3 runs (73 to 74 atoms): 25 to 36 s each on one H200.", "r²SCAN+rVV10 single points of a cluster lifted off its slab, with the search for lower states, in the DFT code, 2 runs (2 atoms): 30 to 44 s each on 8 vCPUs (AMD EPYC).", "r²SCAN+rVV10 relaxation of a clean slab (72 atoms): 71 s on 16 vCPUs (AMD EPYC).", "test of whether clusters break a slab's bonds, on the learned potential PET-MAD-S v1.6.0 (76 atoms): 85 s on 4 vCPUs (Intel Xeon).", "test of whether clusters break a slab's bonds, on the learned potential PET-OMat-S v1.0.0 (76 atoms): 60 s on 4 vCPUs (Intel Xeon).", "drawing of a cluster's random starts, 14 runs (73 to 78 atoms): 2 to 3 s each on 4 vCPUs (AMD EPYC).", "r²SCAN+rVV10 points that relax a cluster, with the search for lower states, in the DFT code (73 atoms): 347 s on 16 vCPUs (Intel Xeon).", "PBEsol relaxation of a clean slab, 2 runs (72 atoms): 16 to 53 s each on 16 vCPUs (AMD EPYC).", "PBEsol points that relax a cluster, with the search for lower states (first steps chosen on PET-MAD-S v1.6.0, corrected to them), in the DFT code (73 atoms): 118 s on 16 vCPUs (AMD EPYC).", "rev-vdW-DF2 relaxation of a clean slab, 2 runs (72 atoms): 32 to 65 s each on 16 vCPUs (AMD EPYC).", "rev-vdW-DF2 points that relax a cluster, with the search for lower states (first steps chosen on PET-MAD-S v1.6.0, corrected to them), in the DFT code (73 atoms): 155 s on 16 vCPUs (AMD EPYC).", "r²SCAN+rVV10 points that relax a cluster, with the search for lower states, in the DFT code (73 atoms): 25 s on one H100.", "PBEsol points that relax a cluster, with the search for lower states, in the DFT code (73 atoms): 16 s on one H100.", "rev-vdW-DF2 points that relax a cluster, with the search for lower states, in the DFT code (73 atoms): 17 s on one H100.", "HSE06+D3(BJ) single point of a cluster on its slab, with the search for lower states, in the DFT code (73 atoms): 77 s on one H100.", "r²SCAN+rVV10 single point of a clean slab, with the search for lower states, in the DFT code (72 atoms): 67 s on 16 vCPUs (AMD EPYC).", "r²SCAN+rVV10 states of a free atom in the DFT code (1 atoms): 30 s on 8 vCPUs (AMD EPYC).", "r²SCAN+rVV10 relaxation of a bulk metal in the DFT code (1 atoms): 10 s on 8 vCPUs (AMD EPYC).", "r²SCAN+rVV10 single point of a clean slab, for its band edges, in the DFT code (72 atoms): 10 s on one H200.", "PBEsol single point of a clean slab, with the search for lower states, in the DFT code (72 atoms): 50 s on 16 vCPUs (AMD EPYC).", "PBEsol states of a free atom in the DFT code (1 atoms): 11 s on 8 vCPUs (AMD EPYC).", "PBEsol relaxation of a bulk metal in the DFT code (1 atoms): 8 s on 8 vCPUs (AMD EPYC).", "rev-vdW-DF2 single point of a clean slab, with the search for lower states, in the DFT code (72 atoms): 58 s on 16 vCPUs (AMD EPYC).", "rev-vdW-DF2 states of a free atom in the DFT code (1 atoms): 20 s on 8 vCPUs (AMD EPYC).", "rev-vdW-DF2 relaxation of a bulk metal in the DFT code (1 atoms): 8 s on 8 vCPUs (AMD EPYC).", "HSE06+D3(BJ) single point of a clean slab, with the search for lower states, in the DFT code (72 atoms): 29 s on one H100.", "HSE06+D3(BJ) states of a free atom in the DFT code (1 atoms): 29 s on 8 vCPUs (AMD EPYC).", "HSE06+D3(BJ) single point of a clean slab, for its band edges, in the DFT code (72 atoms): 12 s on one H200."]}